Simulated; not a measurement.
{"what": "One Ar atom of 25 eV hits hydroxylated monoclinic HfO₂(-111), with 2.3 terminal OH, 2.3 bridging OH and 2.3 H₂O per nm², along the normal, as an ion from a plasma would", "aimed_at": "point 1 of an evenly scattered sequence", "series": "Other records change one of the energy, the projectile, the angle, the aim and the surface.", "method": "Born–Oppenheimer dynamics on r²SCAN forces from plane-wave PAW DFT in VASP, at a cutoff of 400 eV, with the PAW files H_GW, O_GW_new, Hf_sv_GW and Ar_GW, the Γ point, Gaussian smearing of 0.08 eV and no dipole correction. Our script moved the atoms by velocity Verlet, with a varying time step. The slab was relaxed in r²SCAN, to forces of 0.03 eV/Å, and starts at rest, with no thermal or zero-point motion. The Ar arrives as a neutral atom with 25 eV far from the surface, and stands for an ion that has been neutralised on its way in. The atoms at the slab's back are on weak springs, with friction and a mass of at least 16 daltons, so that they take up the shock as a deep solid would. Atoms over 4.6 Å to the side of the first contact have a weaker friction, which takes up what would have spread sideways, unless the projectile has touched them or they're off their sites. Spin-polarised states are tried as atoms come loose. They're also tried every 70 steps while a bond is broken. From 328 fs on, up to 32 more trials come every four steps while a recoil of B, C, N, O, S, Se, Mo or W that has been torn from its bonds has no moment, or has come back with a high spin (when a lower one is tried), and up to 20 of them every ten steps while a bond is broken and there's no spin. A torn recoil counts as loose. If a trial's state is lower, and the atom or group that gains the moment is loose, that gets the difference back as motion, having been pulled back by too high a state. Otherwise the difference is lost. Whatever comes clear of the slab is taken out of the cell, and its energy is corrected for the rest of its way by calculating it and the slab apart. The run ends 60 fs after the last atom had 1 eV or was on its way out, or at a limit of time or steps. It goes on for up to 510 fs after the hardest collision while a halogen, or a projectile heavier than He, is driven in and most of the energy is potential, since it may then rebound. This one first stopped at 254 fs, and was continued in case a displaced atom had been slow only at its turning point. If a bond has changed, an atom other than H is over 2 Å from its place, or the slab has gained or lost an atom, it's then relaxed with its back held, which is a sudden quench.", "surface": "The slab was cut from the bulk crystal, with 3 trilayers, of which the lowest is held. Water was partly split on it, at places that were sought with the learned potential PET-MAD and ranked in r²SCAN+rVV10. Its back has the same ending, which is held too. For this impact it was thickened by 3.1 Å of its crystal. The cell is Hf₄₈O₁₀₈H₂₄, over 131 Å², and 14.5 Å thick. Here only 48 atoms count as its back, and the rest are free.", "known_errors": "This is one trajectory, and no yield or mean. The first collision changes smoothly with the aim and the energy, but what leaves and what damage stays can change wholly with a shift of a few tenths of an Å, as a real surface's vibrations would bring. The surface is undamaged, where one under a plasma is soon disordered. The electrons stay in their ground state, so an ion's neutralisation energy and any heating of the electrons are left out. Along the part of its path that lies no more than 1 Å outside the slab, Lindhard and Scharff's formula puts the projectile's loss to them at 2.6 eV (10% of its energy), which is only a rough guide for so slow an atom, and ignores the slab's gap, which should lessen it. The usual cells' sizes and frictions were tested with the learned potential NEP89 and a ZBL repulsion, on 780 impacts of Ar at 25 to 75 eV on 13 surfaces, against cells of about 800 to 1,500 atoms, which for the amorphous ones were wider but no deeper. The projectile's fate was the same in 97%, and the energy that it kept differed by a mean 0.4% of the impact's. Where either cell lost an atom off its top, both lost as many in about 70%. The counts of broken bonds differed by 28% of their mean. This sort of impact hasn't been checked against measurements.", "doubts": ["Some of these results are doubtful; see the notes after them."], "depths": "Depths count down from the host's top, which is the highest atom of its own elements in the slab at rest, outside any loose molecule, and are negative above that. Bonds are judged by distance.", "first_atoms_near_the_line_of_flight_in_r²SCAN": [{"atom": "H", "depth_Å": -0.23, "off_the_line_by_Å": 1.16, "bonded_to": "1 O", "its_shortest_bond_Å": 0.97, "Bader_charge_e": 0.65}, {"atom": "O", "depth_Å": 0.32, "off_the_line_by_Å": 1.18, "bonded_to": "1 Hf and 1 H", "its_shortest_bond_Å": 0.97, "Bader_charge_e": -1.34}, {"atom": "H", "depth_Å": -0.04, "off_the_line_by_Å": 1.75, "bonded_to": "1 O", "its_shortest_bond_Å": 1.02, "Bader_charge_e": 0.7}, {"atom": "Hf", "depth_Å": 2.37, "off_the_line_by_Å": 0.86, "bonded_to": "7 O", "its_shortest_bond_Å": 2.07, "Bader_charge_e": 2.65}], "outcome_in_r²SCAN": "The Ar is reflected, and keeps 7.17 eV (28.7% of its energy). Nothing else leaves within 477 fs. No bond is left broken or new.", "the_trajectory_in_r²SCAN": {"fs": 477, "steps": 400, "the_projectile's_greatest_depth_Å": 1.48, "its_closest_approaches_Å": {"H": 1.76, "Hf": 1.96, "O": 1.84}, "what_came_clear": [{"what": "Ar", "through": "the top", "clear_after_fs": 136, "kinetic_energy_far_away_eV": 7.17, "degrees_from_the_normal": 24, "turned_by_degrees": 156, "cost_of_the_rest_of_its_way_when_taken_out_eV": 0.03}], "greatest_kinetic_energy_of_one_of_the_slab's_atoms_eV": {"O": {"in_the_trajectory": 6.09, "from_a_head-on_collision_of_two_free_atoms": 20.42}, "Hf": {"in_the_trajectory": 1.92, "from_a_head-on_collision_of_two_free_atoms": 14.94}, "H": {"in_the_trajectory": 0.72, "from_a_head-on_collision_of_two_free_atoms": 2.4}}, "where_the_energy_is_at_the_end_eV": {"the_motion_of_all_that_left": 7.17, "the_motion_of_all_that_stayed": 5.13, "potential_energy": 6.88, "taken_up_by_friction": 7.23, "lost_by_the_total's_error": -1.41}, "some_steps": {"columns": ["fs", "the projectile's depth, Å", "its kinetic energy, eV", "its nearest atom, Å", "the slab's kinetic energy, eV", "the potential energy, eV"], "rows": [[1.2, -2.95, 25.02, "H 2.96", 0.0, -0.02], [7.1, -2.3, 24.91, "H 2.38", 0.0, 0.08], [13.0, -1.66, 23.91, "H 1.89", 0.05, 1.03], [19.0, -1.04, 20.05, "H 1.80", 1.04, 3.91], [26.1, -0.4, 15.45, "O 1.93", 4.64, 4.9], [33.9, 0.21, 14.34, "H 2.35", 6.84, 3.8], [42.1, 0.79, 11.65, "O 2.18", 5.1, 8.29], [51.6, 1.29, 6.26, "O 2.09", 7.23, 11.55], [59.4, 1.48, 1.37, "Hf 1.96", 7.19, 16.5], [71.3, 1.31, 2.36, "O 2.08", 6.78, 15.91], [97.1, 0.18, 6.99, "O 2.77", 7.35, 10.5], [107.7, -0.39, 7.24, "O 3.27", 6.59, 10.95], [129.5, -1.56, 7.21, "H 3.77", 7.59, 9.71], [170.2, null, null, null, 6.88, 9.95], [454.0, null, null, null, 6.56, 5.76]]}}, "the_hardest_collision": {"about": "The step with the greatest force on the projectile, before anything had left. Its potential energy counts from the slab at rest and the projectile far away, and is a single point in each method on r²SCAN's structures.", "fs": 59.4, "depth_Å": 1.48, "nearest_atom": "Hf", "distance_Å": 1.96, "r²SCAN_force_eV_per_Å": 21.8, "the_projectile's_kinetic_energy_eV": 1.37, "potential_energy_eV": {"r²SCAN": 16.5, "r²SCAN+rVV10": 16.2, "PBEsol": 15.39, "RPBE": 17.46}, "the_methods'_spread": "2.07 eV, which is 8% of the impact's energy"}, "starting_structure": {"about": "36 atoms at and beneath the first contact, relaxed in r²SCAN. All places are in Cartesian Å, with x and y from the aim, and z from the host's top. The line of flight crosses x = y = 0 at z = 2.20.", "cell": [[11.87, 0.0, 0.0], [-4.945, 11.033, 0.0], [0.0, 0.0, 28.5]], "r²SCAN_gap_on_these_k-points_eV": 4.8, "atoms": ["H 0.36 -1.10 0.23", "H -2.19 1.33 0.08", "H 3.42 -2.35 0.08", "H -1.74 -0.18 0.04", "O -2.56 0.43 0.00", "O 3.05 -3.25 0.00", "O -0.43 -1.10 -0.32", "H -1.21 -3.17 -0.53", "H -0.55 4.19 -0.53", "H 5.05 0.51 -0.53", "O -1.08 3.48 -0.97", "O -1.74 -3.87 -0.97", "O 4.53 -0.19 -0.97", "O 1.78 2.46 -1.52", "O -4.49 -1.22 -1.52", "O 1.12 -4.89 -1.52", "O 1.93 -1.21 -1.71", "O -3.67 2.46 -1.71", "Hf 2.89 0.66 -2.09", "Hf -3.37 -3.01 -2.09", "Hf -3.24 0.39 -2.18", "Hf 2.36 -3.29 -2.18", "O -2.10 -1.42 -2.29", "O 4.17 2.25 -2.29", "O -1.21 0.99 -2.32", "Hf -0.11 -0.85 -2.37", "Hf 0.04 2.54 -2.66", "O 0.32 -2.83 -2.97", "O 1.12 0.71 -3.25", "O -1.69 3.48 -3.57", "O 3.91 -0.19 -3.57", "O -3.20 0.11 -4.22", "O -0.48 -0.89 -4.61", "O 0.33 2.65 -4.79", "O 1.93 -1.14 -5.37", "Hf 0.80 0.66 -5.42"]}, "notes_on_the_results": {"doubts": ["The total energy rose by up to 1.41 eV (6% of the impact's energy).", "The run reached its limit of steps at 477 fs, so more might yet have happened."]}, "run_times": ["r²SCAN relaxation in VASP (180 atoms): 3,686 s on 32 vCPUs (AMD EPYC).", "single points of a free atom or molecule in VASP, in several spin states (r²SCAN) (1 atoms): 32 s on 16 vCPUs (AMD EPYC).", "a leg of a r²SCAN trajectory in VASP, 9 runs (181 atoms): 1,301 to 7,358 s each on 32 vCPUs (AMD EPYC, Intel Xeon).", "r²SCAN relaxation in VASP, after an impact, 2 runs (180 atoms): 530 to 6,361 s each on 32 vCPUs (AMD EPYC).", "single points in VASP (r²SCAN, r²SCAN+rVV10, PBEsol, RPBE), 2 runs (180 to 181 atoms): 616 to 1,846 s each on 32 vCPUs (Intel Xeon).", "single points of a free atom or molecule in VASP, in several spin states (r²SCAN, r²SCAN+rVV10, PBEsol, RPBE) (1 atoms): 54 s on 16 vCPUs (AMD EPYC).", "r²SCAN single point in VASP, with Bader's charges by critic2 (180 atoms): 427 s on 32 vCPUs (AMD EPYC)."]}